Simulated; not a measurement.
{"title": "Diffusion of V through ordered TiAlN₂, as an interstitial", "series": ["Guests in ordered TiAlN₂, between the sites", "V in conducting nitrides, between the sites"], "method": "Plane-wave PAW DFT in our DFT code, in a neutral periodic cell of the ideal crystal, of fixed size, at 0 K, with no zero-point energy or spin–orbit coupling. The learned potential PET-OMat-S 1.0 proposed starting structures, and gives none of the values. r²SCAN relaxed them with quicker settings: a 2×2×2 k-mesh, a smearing of 0.2 eV, coarser grids, larger cores for a host's late metals, and plane waves that fade out around 390 eV. r²SCAN's energies are single points at those structures, on a 6×6×6 mesh (interpolated from a coarser one) with that cutoff at 510 eV and a search for lower electronic and magnetic states, and are extrapolated from a smearing of 0.1 eV to none. PBEsol, RPBE and optB86b-vdW gave single points on the coarse mesh, with spin only where r²SCAN has moments and with those structures stretched to each one's own lattice, and take r²SCAN's correction for the mesh.", "search": "The potential found 25 forms and tried 105 paths between them. r²SCAN then made 24 relaxations, screened the saddles that could matter by single points, and made 14 climbing-image elastic bands, from bent starts. No saddle's vibrations were calculated. The search lets the guest push out a host atom that stays near, but adds no other defect to the ideal crystal. This is diffusion through the perfect lattice, while in a real film grain boundaries are often much faster.", "definitions": "The migration barrier is the highest saddle of the lowest path found on which the guest can travel without end, over the defect's lowest form. The highest saddle over the guest's own element is the solution energy plus the barrier. The guest comes from body-centred cubic V. A relaxation volume is by how much the defect would swell the crystal at a fixed shape (which the bulk modulus also assumes), and directions are on the conventional cell's three axes.", "known_errors": "Interstitials' barriers in compounds haven't been checked against measurements. In tests, a final mesh 1.6 times as dense moved 9 barriers by 0.01 eV on average (0.4% of their size, and 0.03 eV at most), and 21 vacancies' formation energies by 0.03 eV on average (1.4% of their size, and 0.13 eV at most). Cells of twice the size moved 14 barriers by 0.09 eV on average (3.0% of their size, and 0.39 eV at most), and 12 vacancies' formation energies by 0.07 eV on average (2.3% of their size, and 0.29 eV at most). VASP in our DFT code's place moved 7 barriers by 0.01 eV on average (0.3% of their size, and 0.02 eV at most), and 4 vacancies' formation energies by 0.01 eV on average (0.3% of their size, and 0.02 eV at most). The search can miss a lower path or form. Of 53 routes that a test searched again, twice as hard and with other potentials, 4 ended with a saddle or a resting form over 0.1 eV lower, and 2 with one that much higher, by up to 23% of the barrier. ", "doubts": ["Some of these results are doubtful; see the notes after them."], "host": {"name": "ordered TiAlN₂", "structure": "rock salt with its two metals in the γ-LiFeO₂ order, as a model of the random alloy", "space_group": "I4_1/amd (141)", "r²SCAN lattice constants, Å": [4.155, 4.155, 8.316], "r²SCAN bulk modulus, GPa": 278, "supercell": "128 sites, at least 11.75 Å from their images", "formation energy, eV per atom": {"r²SCAN": -1.56, "PBEsol": -1.51, "RPBE": -1.14, "optB86b-vdW": -1.54}, "r²SCAN mean Bader charges, e": {"Ti": 1.85, "Al": 2.54, "N": -2.19}}, "values": {"migration barrier, eV": {"r²SCAN": 0.8, "PBEsol": 0.79, "RPBE": 0.66, "optB86b-vdW": 0.75}, "solution energy, eV": {"r²SCAN": 8.43, "PBEsol": 8.07, "RPBE": 7.77, "optB86b-vdW": 7.96}, "highest saddle over the guest's own element, eV": {"r²SCAN": 9.23, "PBEsol": 8.86, "RPBE": 8.43, "optB86b-vdW": 8.72}, "directions": "That barrier is for travel along [0 0 1] or any equivalent.", "migration barrier in all three dimensions, eV": {"r²SCAN": 0.98, "PBEsol": 0.89, "RPBE": 0.8, "optB86b-vdW": 0.89}, "agreement": "r²SCAN, PBEsol, RPBE and optB86b-vdW put the migration barrier from 0.66 to 0.80 eV, a spread of 18% of r²SCAN's value."}, "rates": {"about": "Each is log₁₀ of a rate in s⁻¹, as ν exp(−E/kT) with that functional's energy. ν is 3.1 THz, the frequency in a sine-shaped well of the limiting hop's r²SCAN height, length and mass. That leaves out the entropy and the number of equivalent hops, which can add two or more decades, and an error of 0.1 eV is 0.75 decades at 400 °C.", "one interstitial's passages over the highest saddle": {"100 °C": {"r²SCAN": 1.7, "PBEsol": 1.9, "RPBE": 3.6, "optB86b-vdW": 2.3}, "400 °C": {"r²SCAN": 6.5, "PBEsol": 6.6, "RPBE": 7.5, "optB86b-vdW": 6.8}, "800 °C": {"r²SCAN": 8.7, "PBEsol": 8.8, "RPBE": 9.4, "optB86b-vdW": 9.0}}}, "the lowest form, in r²SCAN": {"form": "The guest is on a site of Al, 0.52 Å from its centre. An atom of Al (2.2 Å from the guest) lies off the sites, 1.79 Å from an atom of N.", "guest's nearest atoms' distances, Å": {"N": [1.95, 1.97, 1.97, 2.21, 2.53], "Al": [2.22], "Ti": [2.38]}, "guest's Bader charge, e": 1.16, "guest's Bader volume, Å³": 8.6, "guest's moment, μB": 0.38, "relaxation volume, Å³": 20.6, "atoms around the guest (x y z from it, Å)": "N -1.92 -0.38 0.02; N 0.37 1.91 0.28; N 0.31 -0.35 -1.91; N 0.39 -0.21 2.16; Al 1.37 -1.32 1.14; Ti -1.68 1.68 0.14; N 2.50 -0.39 0.07; Ti 0.34 1.72 -1.87; N 0.35 -2.54 0.32; Al -1.81 -0.36 -1.96; Ti -1.72 -0.34 2.17; Al 0.34 1.79 2.25; Ti 2.42 1.76 0.15; Ti -1.79 -2.43 0.14; Ti 0.33 -2.43 -1.91; Al 2.44 -0.35 -1.92; N -1.76 1.73 -2.02; N -1.74 1.74 2.33"}, "the highest saddle, in r²SCAN": {"on a hop in which": "the guest moves 2.24 Å, an atom of Al moves 1.65 Å and an atom of Al moves 1.65 Å", "guest's nearest atoms' distances, Å": {"N": [1.85, 1.85, 2.19, 2.19], "Al": [2.2, 2.2], "Ti": [2.31, 2.31]}, "guest's Bader charge, e": 0.31, "guest's Bader volume, Å³": 10.6, "guest's moment, μB": 0.46, "relaxation volume, Å³": 23.1, "atoms around the guest (x y z from it, Å)": "N -0.49 -1.41 1.09; N -0.49 1.41 -1.09; N 1.58 1.03 1.11; N 1.58 -1.03 -1.11; Al -0.82 1.51 1.37; Al -0.82 -1.51 -1.37; Ti 1.64 -1.16 1.14; Ti 1.64 1.16 -1.15; Ti -2.48 -0.98 0.97; Ti -2.48 0.98 -0.98; N -2.69 1.14 1.20; N -2.69 -1.14 -1.21; Ti -0.52 -1.05 3.11; Ti -0.53 1.05 -3.12; N -0.54 1.08 3.13; N -0.54 -1.08 -3.13; N -0.55 3.27 0.97; N -0.55 -3.28 -0.97; Al -0.55 3.26 -1.06; Al -0.55 -3.26 1.05"}, "path": {"about": "Energies here are r²SCAN's with the quicker settings, over form A, which is the lowest with the final ones. These hops can be repeated without end, and each round advances the guest by 2.08 Å along [0 0 1] on average.", "forms": {"A": {"energy, eV": 0.0, "form": "The guest is on a site of Al, 0.52 Å from its centre. An atom of Al (2.2 Å from the guest) lies off the sites, 1.79 Å from an atom of N."}}, "hops": [{"from": "A", "to": "A", "in which": "the guest moves 2.24 Å, an atom of Al moves 1.65 Å and an atom of Al moves 1.65 Å", "top, eV": 0.83}, {"from": "A", "to": "A", "in which": "an atom of Al moves 1.97 Å", "top, eV": 0.62}]}, "notes_on_the_results": {"doubts": ["With the quicker settings r²SCAN also found a structure 0.14 eV under the lowest interstitial, in which the defect has come apart or disordered the host. It isn't counted."]}, "run_times": ["r²SCAN relaxation of the perfect supercell, in our DFT code (128 atoms): 61 s on 16 vCPUs (AMD EPYC).", "r²SCAN single points at the full cutoff, on the fine mesh with a search for lower electronic states, and on the coarse mesh, in our DFT code (128 atoms): 960 s on 16 vCPUs (AMD EPYC).", "single points in PBEsol, RPBE, optB86b-vdW, in our DFT code (128 atoms): 77 s on 8 vCPUs (AMD EPYC).", "relaxations of a reference crystal or molecule in each functional, in our DFT code, 10 runs (1 to 8 atoms): 6 to 107 s each on 8 vCPUs (AMD EPYC, Intel Xeon).", "a search for forms and paths with the learned potential PET-OMat-S 1.0, which only proposes structures (129 atoms): 1,560 s on 8 vCPUs (AMD EPYC).", "a stretch of the search for the lowest path, which is many r²SCAN relaxations and elastic bands, in our DFT code (129 atoms): 1,121 s on one H100.", "r²SCAN single points at the full cutoff, on the fine mesh with a search for lower electronic states, and on the coarse mesh, in our DFT code, 5 runs (129 atoms): 26 to 74 s each on one H100.", "single points in PBEsol, RPBE, optB86b-vdW, in our DFT code (129 atoms): 76 s on one H100."]}